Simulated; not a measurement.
{"reaction": "SnCl4 + GeH4 → SnHCl3 + GeH3Cl", "what": "Exchange of ligands in the gas: Cl on Sn changes places with H on the Ge of GeH4.", "about": "One reaction of two uncharged molecules in the gas. The first is a precursor for atomic layer or chemical vapour deposition, a fragment of one or the product of its earlier exchanges, and the other a co-reactant, etchant, by-product or radical that it may meet. Such reactions run where doses overlap, and are only analogues of those on a surface. The reaction was listed by rule, so the same pair may react faster in another way, and its molecules may never have been made. Each is taken as a monomer, though some, such as BH3 and many of Al's, dimerise. Formulas show which atoms are joined, and no multiple bonds.", "method": {"program": "PySCF 2.15.1, in Gaussian basis sets with density fitting. Elements beyond Kr have scalar-relativistic core potentials, and lighter ones no relativity.", "search": "The learned potential OrbMol-v2 searched each molecule's shapes, conformers and spins. It sought the path from random guesses with the bonds half made, and by drawing the free molecules together, and followed each saddle down on both sides. Isomers of one complex are taken to interconvert freely.", "structures": "The lowest few forms of each molecule and the lowest path's saddles were relaxed in ωB97X-D3(BJ), in def2-TZVP with def2-SVP on C and H. So were that path's intermediates, and the reactants' complex and the deepest one where the potential binds them by over 34 kJ/mol, in one whole spin. That functional also gave the harmonic vibrations (by finite differences), the dipoles, the Mayer bond orders and the Hirshfeld charges, whose free atoms are spherical, spin-restricted Hartree–Fock ones.", "energies": "Single points on those structures in def2-TZVPD, with no counterpoise correction. ωB97M-V is the main method, and each molecule has the spin that is lowest in it. Open shells are unrestricted, and so is a singlet saddle, pair's complex or molecule with a partly filled d shell, where ωB97X-D3(BJ) finds that lower. Those states were tested for stability only in that functional, from which the others start. The d⁰ molecules of Cr, Ru and Os were tested too, unless a doubt says otherwise, but are taken as open shells only where all four functionals prefer that by 8 kJ/mol or more, since exact exchange favours it. Other singlet molecules are restricted and untested. r²SCAN has no exact exchange, and usually puts barriers too low. Spin–orbit coupling is left out, but for the levels of free O, OH and halogen atoms, which are from separate first-order PBE0 runs in our DFT code.", "CCSD(T)": "On restricted Hartree–Fock orbitals with a frozen core, in def2-TZVPP, plus MP2's change on going to def2-QZVPP. It isn't extrapolated to a complete basis. Transition metals' outer s and p shells, and the d shells of Ga to Br and In to I, are correlated in these valence bases with no counterpoise correction, which overbinds their saddles and complexes (by up to 26 kJ/mol, or 39%, in a few tests in MP2).", "thermal_terms": "Ideal gases at 1 bar, of rigid rotors with unscaled harmonic vibrations, each in one conformer. The entropy of modes under about 100 cm⁻¹ is damped by Grimme's formula. All the methods share these terms.", "rates": "Transition-state theory from the free reactants over each saddle, with Eckart's tunnelling. That is in series with their meeting, as hard spheres 5 Å across, and with the products' parting, by detailed balance with such a meeting (or for a single product, with its falling apart at kT/h). They're forward rates, in the limit of high pressure, with any complex in a steady state. An error of 10 kJ/mol changes one eightfold at 300 °C. The shared entropies' error can be tenfold too, and isn't in the spread."}, "known_errors": ["Against measurements on small molecules, ωB97M-V missed three of our five marks. Its reaction enthalpies are off by 7 kJ/mol on average (8%) in 27 cases with no transition metal, which passed, and by 20 (24%) in 14 with one, which missed. Its 16 rates of abstraction are off threefold on average, which passed. Its 12 other rates are off twentyfold, and their changes between like cases by 106%, which missed. The worst are its only two of transition metals: Ti(NMe2)4 with NH3 is ten million times too slow, for no known reason, and Fe(CO)4 with H2, which changes spin, 20,000 times too fast. Its 20 activation energies are off by 7 kJ/mol (42%), which missed. In that order CCSD(T), which lacks that Ti case, is off by 6%, 16%, elevenfold, eightfold and 21%. Four more cases have no calculated rate. Nearly all the rates are of silanes and germanes, and none is of Mo, W, Ru, Rh or Ir, nor of an exchange between centres, a silylation, an addition to an oxo or a transfer of O.", "In 47 random cases with a rate, most of them small, a separate search from other random starts gave one over ten times higher in 1 (2%), by 300,000 times, and over ten times lower in 2.", "DFT refines only the potential's lowest saddle for a stage, unless that fails. "], "molecules": {"SnCl4": {"spin": "singlet", "reacting_bonds": ["Sn–Cl 2.28 Å, order 1.04"], "charges_e": ["Sn +0.56"], "dipole_D": 0.02, "symmetry_number": 12}, "GeH4": {"spin": "singlet", "reacting_bonds": ["Ge–H 1.53 Å, order 0.96"], "charges_e": ["Ge +0.24"], "dipole_D": 0.0, "symmetry_number": 12}, "SnHCl3": {"spin": "singlet", "reacting_bonds": ["Sn–H 1.69 Å, order 0.91"], "charges_e": ["Sn +0.55"], "dipole_D": 2.09, "symmetry_number": 3}, "GeH3Cl": {"spin": "singlet", "reacting_bonds": ["Ge–Cl 2.15 Å, order 1.01"], "charges_e": ["Ge +0.33"], "dipole_D": 2.04, "symmetry_number": 3}}, "reaction_enthalpy_at_298_K_kJ_mol": {"ωB97M-V": 2.0, "PW6B95-D3(BJ)": 2.9, "PBE0-D3(BJ)": 2.5, "r²SCAN-D4": 5.6, "CCSD(T)": 8.1, "range": "6.1 kJ/mol, of values near zero", "signs": "too near zero to tell"}, "of_which_zero_point_kJ_mol": 1.8, "reaction_entropy_at_298_K_J_mol_K": 26.8, "ωB97M-V_reaction_free_energy_at_1_bar_kJ_mol": {"100 °C": -8.2, "200 °C": -11.3, "300 °C": -14.5, "400 °C": -17.7}, "paths": [{"whole_spin": "singlet", "tries": 192, "path": "The lowest found. A lower one may exist.", "stages": [{"saddle_between": "the reactants' complex and the products' complex, by descents in DFT", "imaginary_mode_cm-1": "317i", "enthalpy_over_the_free_reactants_at_298_K_kJ_mol": {"ωB97M-V": 145.6, "PW6B95-D3(BJ)": 135.5, "PBE0-D3(BJ)": 130.7, "r²SCAN-D4": 130.4, "CCSD(T)": 149.8, "range": "19.4 kJ/mol, 14% of their mean size", "signs": "agree"}, "of_which_zero_point_kJ_mol": 3.6, "entropy_at_298_K_J_mol_K": -124.6, "parting": ["Sn–Cl 2.47 Å, order 0.64", "Ge–H 1.81 Å, order 0.40"], "forming": ["Sn–H 1.83 Å, order 0.52", "Ge–Cl 2.52 Å, order 0.47"], "other_bonds_between_the_two": ["Sn–Ge 3.30 Å, order 0.15"], "charge_on_the_first_reactants_atoms_e": -0.15, "structure_Å": "Sn 0.00 0.00 0.00; Cl -0.35 2.42 0.29; Cl 2.18 -0.64 -0.38; Cl -0.13 -0.32 2.28; Cl -1.70 -1.41 -0.67; Ge 0.12 2.47 -2.18; H -0.78 1.99 -3.33; H -0.19 3.96 -1.96; H -0.05 0.74 -1.68; H 1.62 2.24 -2.34"}]}], "rates": {"°C": [100, 200, 300, 400], "log10_rate_constant_cm3_per_molecule_and_s": {"ωB97M-V": [-33.3, -28.9, -26.0, -24.0], "PW6B95-D3(BJ)": [-31.9, -27.8, -25.1, -23.2], "PBE0-D3(BJ)": [-31.3, -27.3, -24.7, -22.8], "r²SCAN-D4": [-31.2, -27.3, -24.7, -22.8], "CCSD(T)": [-33.9, -29.4, -26.4, -24.3], "range": [2.7, 2.1, 1.7, 1.5]}, "ωB97M-V_log10_chance_per_collision": [-23.8, -19.4, -16.6, -14.6], "ωB97M-V_limited_at_300_°C_by": "a saddle", "ωB97M-V_tunnelling_factor_at_the_highest_saddle": [1.1, 1.0, 1.0, 1.0]}, "run_times": ["search over shapes, conformers and spins, with the learned potential OrbMol-v2, 4 runs (5 atoms): 10 to 18 s each on 4 vCPUs (AMD EPYC, Intel Xeon).", "ωB97X-D3(BJ) relaxations and vibrations, and single points in four functionals, in PySCF, 2 runs (5 atoms): 115 to 148 s each on 8 vCPUs (Intel Xeon).", "ωB97X-D3(BJ) relaxations and vibrations, and single points in four functionals, in PySCF, 2 runs (5 atoms): 24 to 82 s each on 4 vCPUs (AMD EPYC).", "search for a reaction's path, with the learned potential OrbMol-v2, 2 runs (10 atoms): 177 to 297 s each on 16 vCPUs (AMD EPYC).", "ωB97X-D3(BJ) saddle search and vibrations, and single points in four functionals, in PySCF (10 atoms): 2,205 s on 8 vCPUs (AMD EPYC).", "CCSD(T) in a triple-zeta basis, and MP2 in that and a quadruple-zeta one, in PySCF (10 atoms): 2,571 s on 16 vCPUs (AMD EPYC).", "CCSD(T) in a triple-zeta basis, and MP2 in that and a quadruple-zeta one, in PySCF, 2 runs (5 atoms): 93 to 290 s each on 8 vCPUs (AMD EPYC).", "CCSD(T) in a triple-zeta basis, and MP2 in that and a quadruple-zeta one, in PySCF, 2 runs (5 atoms): 41 to 44 s each on 4 vCPUs (AMD EPYC)."]}